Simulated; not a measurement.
{"material": "Fm-3m HfB₁₂(110) on Pm-3m BaZrO₃(110)", "family": "metals on semiconductors and insulators", "design": {"substrate": "BaZrO3", "film": "HfB12", "fit": 1}, "method": "One abrupt interface between two stoichiometric slabs in vacuum, at 0 K, with the film strained to the substrate. Indices are on the axes of each space group's standard setting. Each crystal was relaxed beforehand in r²SCAN+rVV10 in VASP. The learned potential PET-MAD ranked its faces and endings, and with D3 chose the arrangement, and but for magnetic metals and some other magnets set the film's thinning and inner displacements and each slab's far face, which DFT holds as they are. r²SCAN+rVV10 in our DFT code (PAW, 480 eV, dipole correction) relaxed up to 6 Å on each side of the interface, and the same atoms of each slab alone, for up to three pairs of endings. The values are those of the pair with the highest work of separation less the cost of its two cuts, which is the potential's less what the bare slabs gain in DFT. Band edges are those of the unstrained bulk crystals in HSE06, plus any spin–orbit shift from r²SCAN in VASP, lined up by the atoms' potentials in each slab's middle, and followed to the interface along any field there.", "check_against_measurements": {"summary": "The barriers were compared with published measurements on 249 pairs, whatever face was measured and with a pair's two barriers related by its measured gap, and were 0.45 eV off for electrons and 0.53 for holes (root mean square), with the largest misses on wide gaps. Their differences between two substrates under one metal beat predicting none, though for electrons only narrowly without the gaps of over 5 eV, but those between two metals on one substrate didn't: they were 0.44 eV off against 0.38, though 70% of those measured at 0.2 eV or more had the right sign. The works were compared with those of 62 pairs, mostly from liquid drops on ceramics or glass and then raised by 28% (the median by which the solid metals' calculated surface energies exceed their liquids' measured surface tensions), and were 0.76 J/m² too high on average, most of all on nitrides, SiC and diamond, and their differences were worse than predicting none (1.04 against 0.54 J/m²). The dipole is unchecked. Where two metals' barriers were calculated to differ by 0.65 eV or more, the measured difference was typically a third of that, so a ranking of metals is the calculation's, and may not hold in real contacts. The 25 electron barriers that were calculated at 0.6 eV or less, with 1.5 eV or more for holes, were 0.5 eV too low on average. About a fifth of the library was added after this comparison: most of its magnets, ordered alloys and semimetals, every crystal of over 24 atoms, and those with Pr, Nd or a noble gas. Eleven electron barriers with those metals, seven of them Cr's, were then 0.77 eV off, or 0.43 without Cr on BN, which was 2.2 eV too low. Three more were stopped unfinished.", "properties": {"electron barrier": {"bar": "missed, with an error in a change of substrate of 0.63 eV, against a bar of 0.40 and 1.31 for predicting no change", "least_change_taken_as_resolved": "0.65 eV"}, "hole barrier": {"bar": "missed, with an error in a change of substrate of 0.80 eV, against a bar of 0.40 and 1.71 for predicting no change", "least_change_taken_as_resolved": "0.8 eV"}}, "failed": {"a barrier's change between two metals on one substrate": "an error of 0.44 eV, against a bar of 0.40 and 0.38 for predicting no change", "work of separation": "an error in a change of 1.04 J/m², against a bar of 0.45 and 0.54 for predicting no change"}}, "known_limit": "Against measurements of liquid metals on crystals with a gap, this method's works of separation did worse than predicting no change. They are those of ideal, clean faces, and can be many times the measured ones, above all on diamond, SiC and nitrides.", "warnings": ["Nothing tests how far the two crystals would react in time, or whether this interface could be grown. Other faces, endings or oxygen contents can give very different values."], "caution": "Some of these results are doubtful; see the notes after them.", "substrate": {"formula": "BaZrO3", "space_group": "Pm-3m", "lattice_lengths_A": [4.195, 4.195, 4.195], "face": "(110)", "cells_in_the_ending": 1, "outer_planes_before_relaxing": "O, BaZrO at 1.5 Å, O₂ at 3.0 Å (the cut goes through a plane of O₂, and leaves it partly filled, with O)", "on_the_relaxed_bare_face": "each element's outermost atom lies at a depth of 0.0 Å for O, 1.0 Å for Ba and 1.1 Å for Zr", "hse06_gap_eV": 4.68, "r2scan_rvv10_gap_without_spin_orbit_coupling_eV": 3.74, "spin_orbit_coupling_included": true, "bare_ionisation_energy_eV": 7.0, "bare_electron_affinity_eV": 2.32}, "film": {"formula": "HfB12", "space_group": "Fm-3m", "lattice_lengths_A": [7.364, 7.364, 7.364], "face": "(110)", "cells_in_the_ending": 1, "outer_planes_before_relaxing": "B₅, B₅ at 0.9 Å, HfB₂ at 1.8 Å, B₅ at 2.6 Å", "on_the_relaxed_bare_face": "each element's outermost atom lies at a depth of 0.0 Å for B and 1.8 Å for Hf", "note": "The lattice lengths are the unstrained crystal's, and the bare levels the strained film's.", "bare_work_function_eV": 5.2}, "fit": "2 cells of HfB₁₂(110) on 3 of BaZrO₃(110), with [001] along [1-11], in 74.7 Å² and 209 atoms; the film is strained by −1.3% and −1.3% in the plane and +0.5% along its normal", "values": {"electron_barrier_eV": 1.4, "hole_barrier_eV": 3.28, "work_of_separation_J_per_m2": 2.63, "shortest_distance_across_A": 1.39, "interface_dipole_eV": 1.48}, "standard_errors": {}, "definitions": {"electron_barrier_eV": "The substrate's conduction edge less the Fermi level.", "hole_barrier_eV": "The Fermi level less the substrate's valence edge.", "work_of_separation_J_per_m2": "The energy to part the interface into two relaxed slabs, with the film still strained.", "shortest_distance_across_A": "The shortest distance between an atom of the substrate and one of the film.", "interface_dipole_eV": "How far joining raises the film's levels against the substrate's, from where a common vacuum level puts them."}, "search": ["the learned potential PET-MAD, with D3's dispersion, relaxed 30 placings of 3 pairs of endings, and has a work of separation of 2.82 J/m² for this one", "BaZrO₃ ends, before relaxing and in one cell of its face, in O, BaZrO at 1.5 Å, O₂ at 3.0 Å (the cut goes through a plane of O₂, and leaves it partly filled, with O)", "HfB₁₂ ends, before relaxing and in one cell of its face, in B₅, B₅ at 0.9 Å, HfB₂ at 1.8 Å, B₅ at 2.6 Å"], "other_endings": ["in the same DFT with HfB₁₂ ending in B₅, HfB₂ at 0.9 Å, B₅ at 1.8 Å, B₅ at 2.6 Å, which ranks 0.81 J/m² behind: electron barrier 0.99 eV, hole barrier 3.69 eV, dipole +1.60 eV and work of separation 1.83 J/m², with a bare work function of 4.91 eV for HfB₁₂ and B–O nearest across (its joined cell's furthest atom, of B, moved 1.10 Å; less sure, for a rearranged bare slab)", "in the same DFT with HfB₁₂ ending in HfB₂, B₅ at 0.9 Å, B₅ at 1.7 Å, HfB₂ at 2.6 Å, which ranks 0.85 J/m² behind: electron barrier 0.36 eV, hole barrier 4.32 eV, dipole +1.59 eV and work of separation 1.89 J/m², with a bare work function of 4.27 eV for HfB₁₂ and B–O nearest across (its joined cell's furthest atom, of B, moved 0.70 Å)"], "bonding": "shortest distance across 1.39 Å (B–O, the film's atom first); contacts within 1.17 times their covalent radii and 0.7 Å of both atoms' shortest: B–O 5.4 per nm² at 1.39–1.52 Å, B–Zr 5.4 per nm² at 2.56–3.02 Å, B–Ba 6.7 per nm² at 3.13–3.45 Å", "structure": {"cell_A": [[4.195, 5.932, 0.0], [-8.389, 5.932, 0.0], [0.0, 0.0, 44.8]], "symbols": "O Ba Zr O O O Ba Zr O O O Ba Zr O O O Ba Zr O O O Ba Zr O O O Ba Zr O O O Ba Zr O O O Ba Zr O O O Ba Zr O O O Ba Zr O O O Ba Zr O O O Ba Zr O O O Ba Zr O O O Ba Zr O O O Ba Zr O O O Ba Zr O O O Ba Zr O O O Ba Zr O O O Ba Zr O O O Ba Zr O O O Ba Zr O O Hf B B B B B B B B B B B B Hf B B B B B B B B B B B B Hf B B B B B B B B B B B B Hf B B B B B B B B B B B B Hf B B B B B B B B B B B B Hf B B B B B B B B B B B B Hf B B B B B B B B B B B B Hf B B B B B B B B B B B B", "substrate_atoms": 105, "positions_from_the_learned_potential_A": [[-6.29, 4.79, 7.16], [-4.19, 5.99, 8.15], [-2.1, 9.12, 8.23], [-4.19, 8.73, 8.1], [-2.1, 7.27, 9.55], [-2.1, 10.19, 9.87], [-4.19, 8.91, 11.2], [-2.1, 5.97, 11.16], [-4.19, 5.91, 11.16], [-6.29, 4.45, 12.65], [-2.1, 7.42, 12.65], [-4.19, 5.93, 14.14], [-2.1, 8.9, 14.14], [-4.19, 8.9, 14.14], [-2.1, 7.42, 15.62], [-6.29, 4.45, 15.62], [-4.19, 8.9, 17.1], [-2.1, 5.93, 17.1], [-4.19, 5.93, 17.1], [-6.29, 4.45, 18.59], [-2.1, 7.42, 18.59], [-4.19, 5.93, 20.07], [-2.1, 8.9, 20.07], [-4.19, 8.9, 20.07], [-2.1, 7.42, 21.55], [-6.29, 4.45, 21.55], [-4.18, 8.91, 22.99], [-2.09, 5.94, 23.04], [-4.19, 5.91, 23.01], [-2.08, 10.26, 24.34], [-2.2, 7.39, 24.52], [-4.2, 6.07, 25.92], [-2.07, 8.91, 25.93], [-4.19, 8.87, 25.88], [-6.29, 4.84, 26.9], [2.1, 4.79, 7.16], [0.0, 0.05, 8.15], [2.1, 3.19, 8.23], [0.0, 2.8, 8.1], [-6.29, 7.27, 9.55], [2.1, 4.26, 9.87], [0.0, 2.97, 11.2], [-6.29, 5.97, 11.16], [-4.19, 11.85, 11.16], [2.1, 4.45, 12.65], [-6.29, 7.42, 12.65], [0.0, 0.0, 14.14], [2.1, 2.97, 14.14], [-0.0, 2.97, 14.14], [-6.29, 7.42, 15.62], [2.1, 4.45, 15.62], [-0.0, 2.97, 17.1], [-6.29, 5.93, 17.1], [0.0, 0.0, 17.1], [2.1, 4.45, 18.59], [-6.29, 7.42, 18.59], [0.0, 0.0, 20.07], [2.1, 2.97, 20.07], [-0.0, 2.97, 20.07], [-6.29, 7.42, 21.55], [2.1, 4.45, 21.55], [0.02, 2.98, 22.99], [-6.29, 5.92, 23.02], [-0.0, 0.04, 23.04], [2.15, 4.3, 24.35], [-6.26, 7.32, 24.6], [-0.0, 0.07, 25.94], [2.1, 3.0, 25.9], [0.02, 2.92, 25.74], [2.09, 4.82, 26.98], [-2.09, 4.79, 7.16], [0.0, 5.99, 8.15], [-2.1, 3.19, 8.23], [0.0, 8.73, 8.1], [2.1, 7.27, 9.55], [-2.1, 4.26, 9.87], [-4.19, 2.97, 11.2], [2.1, 5.97, 11.16], [0.0, 5.91, 11.16], [-2.1, 4.45, 12.65], [-2.1, 1.48, 12.65], [-0.0, 5.93, 14.14], [-2.1, 2.97, 14.14], [-4.19, 2.97, 14.14], [-2.1, 1.48, 15.62], [-2.1, 4.45, 15.62], [-4.19, 2.97, 17.1], [2.1, 5.93, 17.1], [-0.0, 5.93, 17.1], [-2.1, 4.45, 18.59], [-2.1, 1.48, 18.59], [-0.0, 5.93, 20.07], [-2.1, 2.97, 20.07], [-4.19, 2.97, 20.07], [-2.1, 1.48, 21.55], [-2.1, 4.45, 21.55], [-0.02, 8.9, 23.01], [2.08, 5.93, 23.04], [-0.0, 5.93, 23.04], [-2.1, 4.54, 24.69], [2.1, 7.32, 24.67], [-0.08, 5.99, 26.25], [-2.12, 2.98, 26.0], [-0.03, 8.66, 25.69], [-3.3, 4.24, 27.47], [-0.24, 6.45, 37.5], [-3.8, 4.52, 37.64], [-5.11, 5.45, 37.54], [-2.06, 7.74, 37.09], [-6.63, 4.79, 37.23], [-2.26, 4.9, 37.11], [-4.99, 7.1, 37.23], [-3.64, 2.94, 37.12], [-2.38, 9.25, 36.32], [-2.32, 6.31, 36.14], [-3.59, 7.55, 36.32], [-0.8, 8.47, 36.14], [-1.97, 3.23, 36.27], [-4.21, 4.81, 35.08], [-3.67, 8.88, 35.23], [-0.83, 6.88, 35.28], [-2.11, 3.33, 34.55], [-2.2, 6.31, 34.4], [-2.16, 9.35, 34.49], [-0.75, 8.36, 34.4], [-3.61, 7.3, 34.49], [-2.17, 4.85, 33.6], [-6.35, 4.82, 33.6], [-3.57, 2.88, 33.6], [-4.93, 6.83, 33.6], [-2.2, 7.84, 33.54], [-0.04, 6.31, 32.89], [-3.55, 4.35, 32.66], [-4.9, 5.32, 32.7], [-2.35, 7.96, 31.75], [-6.24, 4.81, 31.73], [-2.08, 4.96, 31.86], [-4.91, 6.75, 31.69], [-3.63, 2.74, 31.87], [-1.91, 9.33, 30.75], [-1.93, 6.43, 30.96], [-3.52, 7.13, 30.7], [-0.75, 8.04, 30.98], [-2.16, 3.36, 31.13], [-4.09, 4.75, 30.38], [-3.5, 8.83, 30.32], [-0.77, 6.82, 29.58], [-2.14, 3.37, 29.52], [-2.45, 6.31, 29.24], [-2.4, 9.19, 29.01], [-0.75, 8.56, 29.23], [-3.5, 7.75, 28.95], [-2.33, 4.72, 28.52], [-6.43, 4.76, 28.28], [-3.45, 3.14, 28.48], [-5.1, 7.67, 28.48], [-1.89, 7.66, 28.26], [-4.43, 9.42, 37.5], [0.4, 1.55, 37.64], [-0.91, 2.48, 37.54], [2.14, 4.78, 37.09], [-2.43, 1.82, 37.23], [-6.46, 7.87, 37.11], [-0.8, 4.13, 37.23], [-7.84, 5.91, 37.12], [1.81, 6.28, 36.32], [1.88, 3.35, 36.14], [0.61, 4.58, 36.32], [3.4, 5.5, 36.14], [-6.17, 6.2, 36.27], [-0.01, 1.85, 35.08], [0.53, 5.91, 35.23], [-5.03, 9.84, 35.28], [-6.31, 6.3, 34.55], [1.99, 3.34, 34.4], [2.03, 6.39, 34.49], [3.44, 5.39, 34.4], [0.59, 4.34, 34.49], [-6.36, 7.82, 33.6], [-2.15, 1.86, 33.6], [-7.76, 5.84, 33.6], [-0.73, 3.86, 33.6], [2.0, 4.88, 33.54], [-4.39, 9.38, 32.84], [0.63, 1.39, 32.66], [-0.74, 2.36, 32.65], [2.02, 4.84, 31.86], [-2.21, 1.77, 31.86], [-6.32, 7.82, 31.77], [-0.68, 3.96, 31.87], [-7.75, 5.75, 31.84], [1.91, 6.3, 30.91], [1.99, 3.34, 30.95], [0.61, 4.5, 30.92], [3.44, 5.35, 31.04], [-6.42, 6.3, 30.78], [-0.24, 2.0, 30.28], [0.67, 5.81, 29.6], [-4.89, 9.79, 30.15], [-5.84, 6.15, 29.13], [2.16, 3.18, 29.2], [2.21, 6.5, 29.12], [3.62, 5.47, 29.3], [0.62, 4.09, 29.15], [-6.65, 7.55, 28.35], [-1.96, 2.12, 28.39], [-7.48, 6.2, 28.97], [-0.89, 3.6, 28.44], [2.07, 4.87, 28.39]], "relaxed_positions_A": [[-6.29, 4.79, 7.16], [-4.19, 5.99, 8.15], [-2.1, 9.12, 8.23], [-4.19, 8.73, 8.1], [-2.1, 7.27, 9.55], [-2.1, 10.19, 9.87], [-4.19, 8.91, 11.2], [-2.1, 5.97, 11.16], [-4.19, 5.91, 11.16], [-6.29, 4.45, 12.65], [-2.1, 7.42, 12.65], [-4.19, 5.93, 14.14], [-2.1, 8.9, 14.14], [-4.19, 8.9, 14.14], [-2.1, 7.42, 15.62], [-6.29, 4.45, 15.62], [-4.19, 8.9, 17.1], [-2.1, 5.93, 17.1], [-4.19, 5.93, 17.1], [-6.29, 4.45, 18.59], [-2.1, 7.42, 18.59], [-4.19, 5.93, 20.07], [-2.1, 8.9, 20.07], [-4.19, 8.9, 20.07], [-2.1, 7.42, 21.55], [-6.29, 4.45, 21.55], [-4.16, 8.91, 23.01], [-2.09, 5.95, 23.05], [-4.19, 5.9, 23.0], [-2.09, 10.27, 24.36], [-2.19, 7.4, 24.51], [-4.18, 6.07, 25.93], [-2.07, 8.93, 25.94], [-4.18, 8.86, 25.86], [-6.28, 4.86, 26.95], [2.1, 4.79, 7.16], [0.0, 0.05, 8.15], [2.1, 3.19, 8.23], [0.0, 2.8, 8.1], [-6.29, 7.27, 9.55], [2.1, 4.26, 9.87], [0.0, 2.97, 11.2], [-6.29, 5.97, 11.16], [-4.19, 11.85, 11.16], [2.1, 4.45, 12.65], [-6.29, 7.42, 12.65], [0.0, 0.0, 14.14], [2.1, 2.97, 14.14], [0.0, 2.97, 14.14], [-6.29, 7.42, 15.62], [2.1, 4.45, 15.62], [0.0, 2.97, 17.1], [-6.29, 5.93, 17.1], [0.0, 0.0, 17.1], [2.1, 4.45, 18.59], [-6.29, 7.42, 18.59], [0.0, 0.0, 20.07], [2.1, 2.97, 20.07], [0.0, 2.97, 20.07], [-6.29, 7.42, 21.55], [2.1, 4.45, 21.55], [0.01, 2.98, 23.01], [-6.29, 5.92, 23.02], [-0.01, 0.04, 23.04], [2.14, 4.32, 24.37], [-6.25, 7.3, 24.61], [-0.01, 0.08, 25.99], [2.1, 3.0, 25.87], [0.03, 2.88, 25.74], [2.15, 4.73, 27.06], [-2.09, 4.79, 7.16], [0.0, 5.99, 8.15], [-2.1, 3.19, 8.23], [0.0, 8.73, 8.1], [2.1, 7.27, 9.55], [-2.1, 4.26, 9.87], [-4.19, 2.97, 11.2], [2.1, 5.97, 11.16], [0.0, 5.91, 11.16], [-2.1, 4.45, 12.65], [-2.1, 1.48, 12.65], [0.0, 5.93, 14.14], [-2.1, 2.97, 14.14], [-4.19, 2.97, 14.14], [-2.1, 1.48, 15.62], [-2.1, 4.45, 15.62], [-4.19, 2.97, 17.1], [2.1, 5.93, 17.1], [0.0, 5.93, 17.1], [-2.1, 4.45, 18.59], [-2.1, 1.48, 18.59], [0.0, 5.93, 20.07], [-2.1, 2.97, 20.07], [-4.19, 2.97, 20.07], [-2.1, 1.48, 21.55], [-2.1, 4.45, 21.55], [-0.04, 8.9, 23.02], [2.09, 5.94, 23.04], [-0.0, 5.93, 23.04], [-2.08, 4.55, 24.7], [2.1, 7.31, 24.67], [-0.03, 6.0, 26.19], [-2.13, 2.99, 25.99], [-0.04, 8.67, 25.65], [-3.36, 4.18, 27.49], [-0.3, 6.37, 37.54], [-3.86, 4.43, 37.68], [-5.17, 5.36, 37.58], [-2.12, 7.66, 37.13], [-6.69, 4.7, 37.27], [-2.33, 4.81, 37.15], [-5.06, 7.01, 37.27], [-3.71, 2.86, 37.16], [-2.45, 9.16, 36.36], [-2.38, 6.23, 36.18], [-3.65, 7.46, 36.36], [-0.86, 8.38, 36.18], [-2.04, 3.14, 36.31], [-4.27, 4.73, 35.12], [-3.73, 8.79, 35.27], [-0.9, 6.79, 35.32], [-2.18, 3.24, 34.59], [-2.27, 6.22, 34.44], [-2.23, 9.26, 34.53], [-0.82, 8.27, 34.44], [-3.67, 7.22, 34.53], [-2.23, 4.77, 33.64], [-6.41, 4.73, 33.64], [-3.63, 2.79, 33.64], [-4.99, 6.74, 33.64], [-2.26, 7.75, 33.58], [-0.12, 6.22, 32.94], [-3.58, 4.24, 32.67], [-4.93, 5.22, 32.71], [-2.42, 7.87, 31.77], [-6.25, 4.77, 31.73], [-2.1, 4.86, 31.9], [-5.02, 6.58, 31.63], [-3.66, 2.61, 31.91], [-1.97, 9.25, 30.76], [-1.99, 6.34, 31.0], [-3.58, 7.03, 30.68], [-0.81, 7.95, 31.0], [-2.23, 3.28, 31.14], [-4.13, 4.62, 30.38], [-3.55, 8.75, 30.27], [-0.81, 6.72, 29.66], [-2.21, 3.31, 29.51], [-2.49, 6.22, 29.26], [-2.41, 9.09, 29.01], [-0.79, 8.44, 29.24], [-3.54, 7.65, 28.93], [-2.36, 4.67, 28.49], [-6.43, 4.69, 28.32], [-3.51, 3.02, 28.46], [-5.17, 7.61, 28.47], [-1.92, 7.54, 28.24], [-4.5, 9.33, 37.54], [0.33, 1.47, 37.68], [-0.98, 2.4, 37.58], [2.07, 4.69, 37.13], [-2.5, 1.74, 37.27], [-6.52, 7.78, 37.15], [-0.86, 4.05, 37.27], [-7.9, 5.82, 37.16], [1.75, 6.19, 36.36], [1.81, 3.26, 36.18], [0.54, 4.49, 36.36], [3.33, 5.41, 36.18], [-6.23, 6.11, 36.31], [-0.08, 1.76, 35.12], [0.46, 5.83, 35.27], [-5.09, 9.75, 35.32], [-6.37, 6.21, 34.59], [1.93, 3.25, 34.44], [1.97, 6.3, 34.53], [3.38, 5.3, 34.44], [0.52, 4.25, 34.53], [-6.43, 7.73, 33.64], [-2.22, 1.77, 33.64], [-7.83, 5.76, 33.64], [-0.8, 3.77, 33.64], [1.93, 4.79, 33.58], [-4.43, 9.26, 32.98], [0.6, 1.27, 32.6], [-0.77, 2.25, 32.68], [1.84, 4.85, 31.92], [-2.21, 1.68, 31.88], [-6.29, 7.79, 31.84], [-0.72, 3.83, 31.89], [-7.83, 5.52, 31.93], [2.01, 6.23, 30.9], [2.12, 3.38, 31.08], [0.57, 4.35, 30.92], [3.33, 5.01, 31.17], [-6.65, 6.3, 30.88], [-0.3, 2.03, 30.2], [0.63, 5.75, 29.64], [-4.93, 9.69, 30.02], [-5.9, 6.09, 29.2], [2.04, 3.11, 29.28], [2.15, 6.44, 29.14], [3.53, 5.44, 29.45], [0.56, 4.07, 29.14], [-6.71, 7.5, 28.5], [-2.02, 2.05, 28.37], [-7.51, 6.12, 29.19], [-0.95, 3.59, 28.43], [2.06, 4.78, 28.45]], "largest_force_eV_per_A": 0.066}, "notes_on_the_results": {"warnings": ["BaZrO₃'s bare levels, and so the dipole, are those of its partly filled plane, and may be far from a real surface's. So may the line-up, where the crystals hardly bond.", "The joined cell has rearranged, moving an atom of O in BaZrO₃ by 1.3 Å, and another search could end elsewhere."]}, "run_times": ["structure search with the learned potential PET-MAD and D3 (209 atoms): 605 s on 16 vCPUs (AMD EPYC).", "r²SCAN+rVV10 potentials and edges of a bulk crystal in our DFT code (5 atoms): 5 s on 16 vCPUs (AMD EPYC).", "HSE06 band edges of a bulk crystal in our DFT code (5 atoms): 5 s on 16 vCPUs (AMD EPYC).", "r²SCAN+rVV10 relaxation of a slab in our DFT code, 7 runs (104 to 209 atoms): 62 to 607 s each on 16 vCPUs (AMD EPYC).", "r²SCAN+rVV10 single point of a slab in our DFT code, 3 runs (209 atoms): 266 to 501 s each on 60 vCPUs (Intel Xeon).", "r²SCAN+rVV10 single point of a slab in our DFT code, 4 runs (104 to 105 atoms): 54 to 163 s each on 16 vCPUs (AMD EPYC)."]}